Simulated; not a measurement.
{"formula": "Fr2RbLuF6", "space_group": "Fm-3m", "property": "orbital make-up of the electronic states", "method": {"name": "r²SCAN, with Löwdin's projections of the states", "program": "our DFT code", "known_error": "In our tests on 61 crystals, our DFT code and VASP agreed within 0.05 eV on a centre and 1 point on a share nine times in ten, but another choice of orbitals often changes a share by 10 to 60% of itself, and typically moves a centre by 0.1 eV, or by 0.3 for an early metal's d and 0.7 for a metal's p."}, "notes": ["Our DFT code projects the states on free atoms' orbitals, made orthogonal by Löwdin's method, and our own script averages over energy, so counts and shares are approximate.", "A shell's centre is the mean energy of the middle 80% of its filled states, over all its element's atoms, and its marks are the means around their 10% and 90% points. Its count includes its share of the bonds, so a formally empty shell has one too.", "What a shell has below the lowest energy that is counted, as in the 2s bands of N, O and F, is left out, so its count can be short.", "Energies are from the valence-band top, and states are counted down to −12 eV, or −17 for Rb 4p. A shell may have gaps between its marks, so its centre is a mean and needn't be a level. Weight in a distant band can pull a mark far out, and the centre too.", "The shares of the highest filled and the lowest empty state are means over any states that are degenerate with them. Those within 0.3 eV can differ, since a flatter band nearby can outweigh that state.", "The d shell of Lu is wide enough to take in part of the neighbours' states, so its weight in the filled states can be too high.", "r²SCAN puts Lu's filled 4f levels too high, so their centre is too shallow, and their share of the highest filled states can be too high.", "These states are calculated without spin–orbit coupling, which would split Lu 4f and Rb 4p.", "The remaining notes are on the crystal's structure and ground state.", "Nearly all the compounds of Fr from which the hull is built are copies of like elements' compounds, so a missing competing phase is likelier than usual.", "r²SCAN puts Lu's filled 4f levels above fluorine's 2p band, so a fluoride's gap can be too narrow in r²SCAN. In our tests two Lu fluorides' gaps lay 1.2 to 1.3 eV under those with Y in place of Lu, against 0.2 to 0.3 in HSE06.", "The gap of a halide in r²SCAN is typically 25 to 35% too narrow, by our tests.", "With spin–orbit coupling a gap in r²SCAN is usually too narrow, so it needn't be nearer the real one than the gap without."], "caution": "Some of these results are doubtful; see the notes after them.", "values": {"filled_shells": {"Rb 4p": {"electrons_per_atom": 6.0, "centre_eV": -7.6, "lower_mark_eV": -7.6, "upper_mark_eV": -6.8}, "Lu 5d": {"electrons_per_atom": 1.1, "centre_eV": -2.51, "lower_mark_eV": -4.4, "upper_mark_eV": -2.1}, "Lu 4f": {"electrons_per_atom": 14.0, "centre_eV": -0.26, "lower_mark_eV": -1.3, "upper_mark_eV": 0.0}, "F 2p": {"electrons_per_atom": 5.7, "centre_eV": -1.88, "lower_mark_eV": -2.6, "upper_mark_eV": -1.1}}, "shares_within_0.3_eV_of_the_valence_band_top_percent": {"Lu 4f": 86, "F 2p": 14, "the rest": 1}, "shares_within_0.3_eV_of_the_conduction_band_bottom_percent": {"F 2p": 1, "the rest": 99}, "shares_of_the_highest_filled_state_percent": {"Lu 4f": 78, "F 2p": 21, "the rest": 1}, "shares_of_the_lowest_empty_state_percent": {"the rest": 100}}, "structure": {"cell": {"a": 9.632}, "sites": [["Fr", "8c", 0.25, 0.25, 0.25], ["Rb", "4a", 0, 0, 0], ["Lu", "4b", 0.5, 0.5, 0.5], ["F", "24e", 0.2789, 0, 0]], "relaxed_in": "r²SCAN", "starting_structure": "a guess, made by putting other elements into another crystal's structure, with its cell estimated from like compounds, by learned potentials and a fit to DFT's volumes"}, "ground_state": {"method": "r²SCAN", "program": "our DFT code", "energy_above_hull_meV_per_atom": 0, "magnetic_order": "none"}, "notes_on_the_results": {"notes": ["The highest energy at which Rb 4p holds most of the states is −7.54 eV, and the next band begins 2.30 eV above that.", "The rest of the states lies in shells that aren't named, such as most elements' outer s, or in no orbital, as between the atoms. At the conduction-band bottom it is so large that the named shells are a poor description. Most metals' empty p shells aren't projected on, so their neighbours' counts and shares take in part of that weight."]}, "run_times": {"this_property": ["Our DFT code, r²SCAN single point with density of states (10 atoms, 5×5×5 k-mesh, 10×10×10 k-mesh for the density of states): 13 s on 16 vCPUs (Intel Xeon)."]}}